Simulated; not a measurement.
{"property": "the energy of A steps against B steps, from triangular islands", "crystal": "hcp Co", "terrace": "(0001)", "island_atoms": 10, "series": ["Triangular islands of Co on Co(0001), by the island's size", "Triangular islands of 10 atoms on their own metals' close-packed faces, by the metal"], "method": "Plane-wave PAW DFT in VASP 6.6.1, in r²SCAN+rVV10, PBEsol and RPBE, with the dataset Co (made for PBE), a cutoff of 400 eV and 0.3 eV of first-order Methfessel–Paxton smearing, from which the energies are extrapolated to none. In rVV10, b is 11.95. PBEsol relaxed the atoms, keeping their symmetry, until no force passed 0.015 eV/Å, with rough real-space projectors and 4 k-points in the whole zone. Each method's energy is a single point on that structure, stretched to the method's own bulk lattice, on 9 k-points in PBEsol and as dense a mesh in the others. The runs began ferromagnetic, with collinear spins. There is no spin–orbit, zero-point or thermal term. No reconstruction was tried, though some real faces and edges have one. Each island lies on a 6×6 slab of 4 layers, whose lower half is held (154 atoms in all). The single points have a dipole correction.", "definitions": "Two equilateral islands of 10 Co atoms, one layer high and on the crystal's own sites, point opposite ways. One has only A steps, with square microfacets, and the other only B steps, with triangular ones. A positive difference favours B steps. It includes the corners' difference and the islands' interaction with their periodic images, so it only approaches that of long steps. The outline is taken as that of a triangle with the island's area, 13.4 atomic lengths, where an atomic length is the distance between the terrace's nearest neighbours.", "known_errors": "It hasn't been checked against measurements. The slab's thickness and the cell's width weren't varied, so their errors are unknown. For cobalt, r²SCAN+rVV10 may be unreliable. Unlike PBEsol, RPBE and the LDA, it puts the fcc crystal below the hcp one in our runs, and its energies of steps on fcc Co(100) are 53 to 71% above PBEsol's.", "A_island's_energy_minus_the_B_island's_meV": {"r²SCAN+rVV10": 289, "PBEsol": 508, "RPBE": 451}, "that_for_each_atomic_length_of_outline_meV": {"r²SCAN+rVV10": 21.6, "PBEsol": 37.8, "RPBE": 33.6}, "agreement": "The methods agree on its sign, and their range is 53% of their mean.", "change_in_PBEsol's_difference_on_the_relaxation's_coarser_k_mesh_and_projectors": "+5 meV (1%)", "in_PBEsol": {"atomic_length_ang": 2.454, "A island": {"fall_by_relaxation_eV": 0.4, "mean_bond_within_the_island_ang": 2.413, "mean_height_above_the_clean_terrace_ang": 1.86, "work_function_eV": 4.56, "island's_atoms_ang": ["Co 2.42 1.40 13.21", "Co 1.18 -0.69 13.28", "Co -0.04 -2.80 13.28", "Co -1.23 -4.92 13.21", "Co -0.01 1.36 13.28", "Co -1.23 -0.71 13.29", "Co -2.41 -2.80 13.28", "Co -2.45 1.36 13.28", "Co -3.63 -0.69 13.28", "Co -4.87 1.40 13.21"], "their_moments_muB": [1.94, 1.79, 1.79, 1.94, 1.79, 1.64, 1.79, 1.79, 1.79, 1.94]}, "B island": {"fall_by_relaxation_eV": 0.49, "mean_bond_within_the_island_ang": 2.401, "mean_height_above_the_clean_terrace_ang": 1.87, "work_function_eV": 4.57, "island's_atoms_ang": ["Co 2.52 1.45 13.22", "Co 3.74 3.52 13.29", "Co 4.95 5.63 13.29", "Co 6.13 7.72 13.22", "Co 4.92 1.47 13.29", "Co 6.13 3.54 13.34", "Co 7.32 5.63 13.29", "Co 7.35 1.47 13.29", "Co 8.53 3.52 13.29", "Co 9.75 1.45 13.22"], "their_moments_muB": [1.91, 1.77, 1.77, 1.91, 1.77, 1.66, 1.77, 1.77, 1.77, 1.91]}}, "bulk_lattices_ang": {"r²SCAN+rVV10": {"a": 2.465, "c": 4.004}, "PBEsol": {"a": 2.454, "c": 3.961}, "RPBE": {"a": 2.514, "c": 4.067}}, "bulk_moments_muB": {"r²SCAN+rVV10": 1.8, "PBEsol": 1.59, "RPBE": 1.66}, "run_times": ["r²SCAN+rVV10 fit of a bulk lattice, in VASP (2 atoms): 2,502 s on 16 vCPUs (AMD EPYC).", "PBEsol fit of a bulk lattice, in VASP (2 atoms): 775 s on 16 vCPUs (AMD EPYC).", "RPBE fit of a bulk lattice, in VASP (2 atoms): 839 s on 16 vCPUs (AMD EPYC).", "PBEsol relaxation of a slab, in VASP (4 atoms): 56 s on 16 vCPUs (AMD EPYC).", "PBEsol relaxation of a slab, in VASP, which ended unfinished, 3 runs (154 atoms): 7,226 to 7,857 s each on 32 vCPUs (AMD EPYC).", "PBEsol relaxation of a slab, in VASP, 2 runs (154 atoms): 4,224 to 6,477 s each on 32 vCPUs (AMD EPYC).", "r²SCAN+rVV10 single point of a slab, in VASP, 2 runs (154 atoms): 16,601 to 21,880 s each on 32 vCPUs (AMD EPYC).", "PBEsol single point of a slab, in VASP, 2 runs (154 atoms): 11,321 to 18,091 s each on 32 vCPUs (AMD EPYC).", "RPBE single point of a slab, in VASP, 2 runs (154 atoms): 12,304 to 18,716 s each on 32 vCPUs (AMD EPYC)."]}